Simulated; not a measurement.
{"material": "P2₁/c Bi₂O₃(010) on R-3m CuAlO₂(01-12)", "family": "junctions of semiconductors and insulators", "design": {"substrate": "CuAlO2", "film": "Bi2O3", "fit": 1}, "method": "One abrupt interface between two stoichiometric slabs in vacuum, at 0 K, with the film strained to the substrate. Indices are on the axes of each space group's standard setting. Each crystal was relaxed beforehand in r²SCAN+rVV10 in VASP. The learned potential PET-MAD ranked its faces and endings, and with D3 chose the arrangement, and but for magnetic metals and some other magnets set the film's thinning and inner displacements and each slab's far face, which DFT holds as they are. r²SCAN+rVV10 in our DFT code (PAW, 480 eV, dipole correction) relaxed up to 6 Å on each side of the interface, and the same atoms of each slab alone, for up to three pairs of endings. The values are those of the pair with the highest work of separation less the cost of its two cuts, which is the potential's less what the bare slabs gain in DFT. Band edges are those of the unstrained bulk crystals in HSE06, plus any spin–orbit shift, lined up by the atoms' potentials in each slab's middle, and followed to the interface along any field there. The spin–orbit shifts of Bi₂O₃ are HSE06's own, on that build. They're how far the whole zone's edges move, against the mean potential, when the coupling is turned on. The spin–orbit shifts of CuAlO₂ are from r²SCAN in VASP.", "check_against_measurements": {"summary": "The valence offsets were compared with published measurements on 103 pairs, whatever face was measured, and the conduction offsets on 40, many of them derived from measured gaps. They were 0.91 and 0.93 eV off (root mean square). Half of the valence offsets were within 0.38 eV, but 19 missed by over 1 eV, and the worst by 3.9 eV. Sorted afterwards, those with a face that is said to be made neutral by a partly filled plane, or with a warning of a field, did no better than predicting no change, and those with a gap of over 6 eV were about 1.2 eV off. The work and the dipole are unchecked. About a fifth of the library was added after this comparison: most of its magnets, ordered alloys and semimetals, every crystal of over 24 atoms, and those with Pr, Nd or a noble gas.", "properties": {"valence offset": {"bar": "missed, with a mean error in a change of 0.92 eV, against a bar of 0.35 and 1.76 for predicting no change", "least_change_taken_as_resolved": "0.95 eV"}, "conduction offset": {"bar": "missed, with a mean error in a change of 0.70 eV, against a bar of 0.35 and 1.42 for predicting no change", "least_change_taken_as_resolved": "0.95 eV"}}}, "known_limit": "Our DFT code often warns that a k-mesh, which is shifted off Γ, lacks the crystal's symmetry. For 107 bulk crystals with that warning, the HSE06 gaps were within 0.1 eV of VASP's. Its effect on the slabs is untested.", "warnings": ["Nothing tests how far the two crystals would react in time, or whether this interface could be grown. Other faces, endings or oxygen contents can give very different values."], "caution": "Some of these results are doubtful; see the notes after them.", "substrate": {"formula": "CuAlO2", "space_group": "R-3m", "lattice_lengths_A": [2.834, 2.834, 16.945], "face": "(01-12)", "cells_in_the_ending": 1, "outer_planes_before_relaxing": "O, CuAl at 0.5 Å, O at 1.0 Å, O at 2.4 Å", "on_the_relaxed_bare_face": "each element's outermost atom lies at a depth of 0.0 Å for O, 0.5 Å for Cu and 0.6 Å for Al", "hse06_gap_eV": 3.49, "r2scan_rvv10_gap_without_spin_orbit_coupling_eV": 2.24, "spin_orbit_coupling_included": true, "bare_ionisation_energy_eV": 5.92, "bare_electron_affinity_eV": 2.43}, "film": {"formula": "Bi2O3", "space_group": "P2_1/c", "lattice_lengths_A": [5.869, 8.058, 7.445], "face": "(010)", "cells_in_the_ending": 1, "outer_planes_before_relaxing": "BiO, BiO₂ at 1.3 Å, BiO₂ at 2.0 Å", "on_the_relaxed_bare_face": "each element's outermost atom lies at a depth of 0.0 Å for O and 0.1 Å for Bi", "note": "The lattice lengths are the unstrained crystal's, and the bare levels the strained film's.", "hse06_gap_eV": 2.94, "r2scan_rvv10_gap_without_spin_orbit_coupling_eV": 2.6, "spin_orbit_coupling_included": true, "bare_ionisation_energy_eV": 5.72, "bare_electron_affinity_eV": 2.78}, "fit": "2 cells of Bi₂O₃(010) on 5 of CuAlO₂(01-12), with [100] along [01-1-1], in 83.3 Å² and 260 atoms; the film is strained by +3.2% and +0.1% in the plane and −1.1% along its normal", "values": {"valence_offset_eV": -0.4, "conduction_offset_eV": -0.95, "work_of_separation_J_per_m2": 0.55, "shortest_distance_across_A": 1.89, "interface_dipole_eV": -0.6, "alignment": "staggered (type II), with the lower conduction edge in Bi₂O₃ and the higher valence edge in CuAlO₂"}, "standard_errors": {}, "definitions": {"valence_offset_eV": "The film's valence edge less the substrate's.", "conduction_offset_eV": "The film's conduction edge less the substrate's.", "work_of_separation_J_per_m2": "The energy to part the interface into two relaxed slabs, with the film still strained.", "shortest_distance_across_A": "The shortest distance between an atom of the substrate and one of the film.", "interface_dipole_eV": "How far joining raises the film's levels against the substrate's, from where a common vacuum level puts them."}, "search": ["the learned potential PET-MAD, with D3's dispersion, relaxed 32 placings, and has a work of separation of 0.58 J/m² for this one", "CuAlO₂ ends, before relaxing and in one cell of its face, in O, CuAl at 0.5 Å, O at 1.0 Å, O at 2.4 Å", "Bi₂O₃ ends, before relaxing and in one cell of its face, in BiO, BiO₂ at 1.3 Å, BiO₂ at 2.0 Å"], "other_endings": [], "bonding": "shortest distance across 1.89 Å (O–Al, the film's atom first); contacts within 1.17 times their covalent radii and 0.7 Å of both atoms' shortest: O–Al 1.2 per nm² at 1.89 Å, Bi–Cu 1.2 per nm² at 2.79 Å, Bi–Al 1.2 per nm² at 3.04 Å", "structure": {"cell_A": [[0.0, 5.881, 0.0], [-14.172, 0.0, 0.0], [0.0, 0.0, 51.84]], "symbols": "O Cu Al O O Cu Al O O Cu Al O O Cu Al O O Cu Al O O Cu Al O O Cu Al O O Cu Al O O Cu Al O O Cu Al O O Cu Al O O Cu Al O O Cu Al O O Cu Al O O Cu Al O O Cu Al O O Cu Al O O Cu Al O O Cu Al O O Cu Al O O Cu Al O O Cu Al O O Cu Al O O Cu Al O O Cu Al O O Cu Al O O Cu Al O O Cu Al O O Cu Al O O Cu Al O O Cu Al O O Cu Al O O Cu Al O O Cu Al O O Cu Al O O Cu Al O O Cu Al O O Cu Al O O Cu Al O O Cu Al O O Bi O Bi O O Bi O Bi O O Bi O Bi O O Bi O Bi O O Bi O Bi O O Bi O Bi O O Bi O Bi O O Bi O Bi O O Bi O Bi O O Bi O Bi O O Bi O Bi O O Bi O Bi O O Bi O Bi O O Bi O Bi O O Bi O Bi O O Bi O Bi O O Bi O Bi O O Bi O Bi O O Bi O Bi O O Bi O Bi O", "substrate_atoms": 160, "positions_from_the_learned_potential_A": [[-9.92, 2.82, 6.7], [-9.92, 1.03, 7.18], [-11.34, 3.79, 7.26], [-9.92, 5.09, 7.61], [-11.34, 3.54, 9.09], [-11.34, 1.75, 9.56], [-9.92, 4.71, 9.54], [-11.34, 5.85, 10.04], [-9.92, 4.25, 11.39], [-9.92, 2.47, 11.9], [-11.34, 5.41, 11.9], [-9.92, 0.68, 12.42], [-11.34, 4.94, 13.74], [-11.34, 3.15, 14.26], [-9.92, 0.21, 14.26], [-11.34, 1.36, 14.78], [-9.92, 5.62, 16.1], [-9.92, 3.83, 16.62], [-11.34, 0.89, 16.62], [-9.92, 2.04, 17.13], [-11.34, 0.42, 18.46], [-11.34, 4.51, 18.97], [-9.92, 1.57, 18.97], [-11.34, 2.72, 19.47], [-9.92, 1.12, 20.82], [-9.92, 5.22, 21.29], [-11.35, 2.26, 21.31], [-9.92, 3.43, 21.74], [-11.32, 1.88, 23.25], [-11.33, 0.07, 23.69], [-9.92, 3.12, 23.52], [-11.3, 4.15, 24.16], [-7.09, 2.82, 6.7], [-7.09, 1.03, 7.18], [-8.5, 3.79, 7.26], [-7.09, 5.09, 7.61], [-8.5, 3.54, 9.09], [-8.5, 1.75, 9.56], [-7.09, 4.71, 9.54], [-8.5, 5.85, 10.04], [-7.09, 4.25, 11.39], [-7.09, 2.47, 11.9], [-8.5, 5.41, 11.9], [-7.09, 0.68, 12.42], [-8.5, 4.94, 13.74], [-8.5, 3.15, 14.26], [-7.09, 0.21, 14.26], [-8.5, 1.36, 14.78], [-7.09, 5.62, 16.1], [-7.09, 3.83, 16.62], [-8.5, 0.89, 16.62], [-7.09, 2.04, 17.13], [-8.5, 0.42, 18.46], [-8.5, 4.51, 18.97], [-7.09, 1.57, 18.97], [-8.5, 2.72, 19.48], [-7.08, 1.12, 20.82], [-7.09, 5.22, 21.3], [-8.5, 2.24, 21.32], [-7.09, 3.43, 21.76], [-8.5, 1.87, 23.23], [-8.48, 0.1, 23.91], [-7.08, 3.14, 23.57], [-8.5, 4.1, 24.12], [-4.25, 2.82, 6.7], [-4.25, 1.03, 7.18], [-5.67, 3.79, 7.26], [-4.25, 5.09, 7.61], [-5.67, 3.54, 9.09], [-5.67, 1.75, 9.56], [-4.25, 4.71, 9.54], [-5.67, 5.85, 10.04], [-4.25, 4.25, 11.39], [-4.25, 2.47, 11.9], [-5.67, 5.41, 11.9], [-4.25, 0.68, 12.42], [-5.67, 4.94, 13.74], [-5.67, 3.15, 14.26], [-4.25, 0.21, 14.26], [-5.67, 1.36, 14.78], [-4.25, 5.62, 16.1], [-4.25, 3.83, 16.62], [-5.67, 0.89, 16.62], [-4.25, 2.04, 17.13], [-5.67, 0.42, 18.46], [-5.67, 4.51, 18.97], [-4.25, 1.57, 18.97], [-5.67, 2.72, 19.47], [-4.24, 1.14, 20.83], [-4.25, 5.24, 21.28], [-5.66, 2.27, 21.32], [-4.28, 3.46, 21.75], [-5.68, 1.88, 23.25], [-5.7, 0.06, 23.71], [-4.25, 3.22, 23.57], [-5.69, 4.15, 24.19], [-1.42, 2.82, 6.7], [-1.42, 1.03, 7.18], [-2.83, 3.79, 7.26], [-1.42, 5.09, 7.61], [-2.84, 3.54, 9.09], [-2.83, 1.75, 9.56], [-1.42, 4.71, 9.54], [-2.83, 5.85, 10.04], [-1.42, 4.25, 11.39], [-1.42, 2.47, 11.9], [-2.83, 5.41, 11.9], [-1.42, 0.68, 12.42], [-2.83, 4.94, 13.74], [-2.83, 3.15, 14.26], [-1.42, 0.21, 14.26], [-2.83, 1.36, 14.78], [-1.42, 5.62, 16.1], [-1.42, 3.83, 16.62], [-2.83, 0.89, 16.62], [-1.42, 2.04, 17.13], [-2.83, 0.42, 18.46], [-2.83, 4.51, 18.97], [-1.42, 1.57, 18.97], [-2.83, 2.73, 19.49], [-1.42, 1.13, 20.85], [-1.4, 5.23, 21.37], [-2.8, 2.32, 21.37], [-1.41, 3.45, 21.86], [-2.88, 1.92, 23.25], [-2.9, 0.08, 23.5], [-1.41, 3.12, 23.99], [-2.88, 4.23, 24.12], [-12.76, 2.82, 6.7], [-12.75, 1.03, 7.18], [-0.0, 3.79, 7.26], [-12.76, 5.09, 7.61], [-0.0, 3.54, 9.09], [-14.17, 1.75, 9.56], [-12.76, 4.71, 9.54], [-0.0, 5.85, 10.04], [-12.75, 4.25, 11.39], [-12.75, 2.47, 11.9], [0.0, 5.41, 11.9], [-12.75, 0.68, 12.42], [-14.17, 4.94, 13.74], [0.0, 3.15, 14.26], [-12.75, 0.21, 14.26], [0.0, 1.36, 14.78], [-12.75, 5.62, 16.1], [-12.75, 3.83, 16.62], [-14.17, 0.89, 16.62], [-12.75, 2.04, 17.13], [0.0, 0.42, 18.46], [0.0, 4.51, 18.97], [-12.75, 1.57, 18.97], [-0.0, 2.73, 19.49], [-12.77, 1.14, 20.84], [-12.76, 5.24, 21.32], [-0.03, 2.3, 21.38], [-12.74, 3.45, 21.78], [-14.13, 1.91, 23.31], [-14.09, 0.1, 23.73], [-12.76, 3.19, 23.61], [-14.1, 4.22, 24.21], [-5.71, 3.88, 45.14], [-4.73, 5.71, 45.09], [-6.3, 0.85, 44.1], [-8.81, 0.92, 43.96], [-10.71, 4.82, 43.82], [-3.67, 4.96, 43.39], [-5.69, 2.78, 43.33], [-8.11, 2.76, 43.19], [-9.81, 3.84, 42.18], [-8.62, 5.81, 42.12], [-5.03, 1.33, 41.16], [-6.14, 5.33, 41.08], [-4.49, 4.32, 40.02], [-9.08, 1.23, 39.98], [-7.18, 3.38, 39.86], [-7.09, 0.3, 39.37], [-5.19, 2.46, 39.24], [-9.77, 5.24, 39.2], [-8.09, 4.23, 38.12], [-9.22, 2.32, 38.02], [-5.67, 3.79, 37.22], [-4.55, 5.7, 37.12], [-6.23, 0.83, 36.03], [-8.73, 0.99, 36.0], [-10.63, 4.71, 35.87], [-3.63, 4.85, 35.38], [-5.53, 2.7, 35.26], [-8.04, 2.86, 35.22], [-9.71, 3.86, 34.13], [-8.59, 5.78, 34.03], [-5.05, 1.37, 33.23], [-6.17, 5.33, 33.14], [-4.49, 4.32, 32.05], [-9.08, 1.23, 32.01], [-7.18, 3.38, 31.88], [-7.09, 0.3, 31.4], [-5.17, 2.44, 31.29], [-9.77, 5.24, 31.26], [-8.12, 4.26, 30.19], [-9.28, 2.39, 30.1], [-5.57, 3.77, 29.16], [-4.41, 5.7, 29.13], [-6.1, 0.9, 28.11], [-8.58, 1.02, 28.05], [-10.66, 4.74, 28.15], [-3.53, 4.76, 27.42], [-5.42, 2.76, 27.33], [-7.89, 2.94, 27.32], [-9.58, 3.95, 26.42], [-8.73, 0.03, 26.16], [-12.8, 0.94, 45.14], [-11.82, 2.77, 45.09], [-13.39, 3.79, 44.1], [-1.73, 3.86, 43.96], [-3.62, 1.88, 43.82], [-10.76, 2.02, 43.39], [-12.77, 5.72, 43.33], [-1.02, 5.7, 43.19], [-2.73, 0.9, 42.18], [-1.53, 2.87, 42.12], [-12.12, 4.27, 41.16], [-13.22, 2.39, 41.08], [-11.58, 1.38, 40.02], [-1.99, 4.17, 39.98], [-0.09, 0.44, 39.86], [-0.0, 3.24, 39.37], [-12.27, 5.4, 39.24], [-2.68, 2.3, 39.2], [-1.01, 1.29, 38.12], [-2.13, 5.26, 38.02], [-12.76, 0.85, 37.22], [-11.64, 2.76, 37.12], [-13.31, 3.77, 36.03], [-1.64, 3.93, 36.0], [-3.55, 1.77, 35.87], [-10.72, 1.91, 35.38], [-12.61, 5.64, 35.26], [-0.95, 5.8, 35.22], [-2.62, 0.92, 34.13], [-1.51, 2.84, 34.03], [-12.14, 4.31, 33.23], [-13.25, 2.39, 33.14], [-11.58, 1.38, 32.05], [-1.99, 4.17, 32.01], [-0.09, 0.44, 31.88], [-0.0, 3.24, 31.4], [-12.28, 5.39, 31.3], [-2.7, 2.27, 31.28], [-1.05, 1.26, 30.16], [-2.05, 5.18, 30.0], [-12.87, 0.84, 29.12], [-11.63, 2.8, 29.17], [-13.25, 3.82, 27.95], [-1.4, 3.73, 27.7], [-3.43, 1.7, 27.92], [-10.66, 1.85, 27.57], [-12.51, 5.74, 27.3], [-0.91, 5.7, 27.01], [-2.65, 0.67, 26.19], [-1.5, 2.57, 25.77]], "relaxed_positions_A": [[-9.92, 2.82, 6.7], [-9.92, 1.03, 7.18], [-11.34, 3.79, 7.26], [-9.92, 5.09, 7.61], [-11.34, 3.54, 9.09], [-11.34, 1.75, 9.56], [-9.92, 4.71, 9.54], [-11.34, 5.85, 10.04], [-9.92, 4.25, 11.39], [-9.92, 2.47, 11.9], [-11.34, 5.41, 11.9], [-9.92, 0.68, 12.42], [-11.34, 4.94, 13.74], [-11.34, 3.15, 14.26], [-9.92, 0.21, 14.26], [-11.34, 1.36, 14.78], [-9.92, 5.62, 16.1], [-9.92, 3.83, 16.62], [-11.34, 0.89, 16.62], [-9.92, 2.04, 17.13], [-11.34, 0.42, 18.46], [-11.34, 4.51, 18.97], [-9.92, 1.57, 18.97], [-11.34, 2.72, 19.48], [-9.92, 1.11, 20.82], [-9.92, 5.21, 21.28], [-11.35, 2.26, 21.31], [-9.92, 3.42, 21.74], [-11.33, 1.87, 23.24], [-11.32, 0.04, 23.65], [-9.92, 3.1, 23.51], [-11.29, 4.13, 24.17], [-7.09, 2.82, 6.7], [-7.09, 1.03, 7.18], [-8.5, 3.79, 7.26], [-7.09, 5.09, 7.61], [-8.5, 3.54, 9.09], [-8.5, 1.75, 9.56], [-7.09, 4.71, 9.54], [-8.5, 5.85, 10.04], [-7.09, 4.25, 11.39], [-7.09, 2.47, 11.9], [-8.5, 5.41, 11.9], [-7.09, 0.68, 12.42], [-8.5, 4.94, 13.74], [-8.5, 3.15, 14.26], [-7.09, 0.21, 14.26], [-8.5, 1.36, 14.78], [-7.09, 5.62, 16.1], [-7.09, 3.83, 16.62], [-8.5, 0.89, 16.62], [-7.09, 2.04, 17.13], [-8.5, 0.42, 18.46], [-8.5, 4.51, 18.97], [-7.09, 1.57, 18.97], [-8.5, 2.72, 19.48], [-7.08, 1.11, 20.82], [-7.09, 5.21, 21.3], [-8.5, 2.24, 21.31], [-7.09, 3.42, 21.77], [-8.5, 1.85, 23.22], [-8.49, 0.06, 23.79], [-7.07, 3.13, 23.57], [-8.51, 4.09, 24.13], [-4.25, 2.82, 6.7], [-4.25, 1.03, 7.18], [-5.67, 3.79, 7.26], [-4.25, 5.09, 7.61], [-5.67, 3.54, 9.09], [-5.67, 1.75, 9.56], [-4.25, 4.71, 9.54], [-5.67, 5.85, 10.04], [-4.25, 4.25, 11.39], [-4.25, 2.47, 11.9], [-5.67, 5.41, 11.9], [-4.25, 0.68, 12.42], [-5.67, 4.94, 13.74], [-5.67, 3.15, 14.26], [-4.25, 0.21, 14.26], [-5.67, 1.36, 14.78], [-4.25, 5.62, 16.1], [-4.25, 3.83, 16.62], [-5.67, 0.89, 16.62], [-4.25, 2.04, 17.13], [-5.67, 0.42, 18.46], [-5.67, 4.51, 18.97], [-4.25, 1.57, 18.97], [-5.67, 2.72, 19.48], [-4.24, 1.14, 20.83], [-4.26, 5.23, 21.27], [-5.66, 2.26, 21.32], [-4.28, 3.45, 21.76], [-5.67, 1.87, 23.26], [-5.7, 0.04, 23.7], [-4.25, 3.21, 23.57], [-5.69, 4.13, 24.19], [-1.42, 2.82, 6.7], [-1.42, 1.03, 7.18], [-2.83, 3.79, 7.26], [-1.42, 5.09, 7.61], [-2.84, 3.54, 9.09], [-2.83, 1.75, 9.56], [-1.42, 4.71, 9.54], [-2.83, 5.85, 10.04], [-1.42, 4.25, 11.39], [-1.42, 2.47, 11.9], [-2.83, 5.41, 11.9], [-1.42, 0.68, 12.42], [-2.83, 4.94, 13.74], [-2.83, 3.15, 14.26], [-1.42, 0.21, 14.26], [-2.83, 1.36, 14.78], [-1.42, 5.62, 16.1], [-1.42, 3.83, 16.62], [-2.83, 0.89, 16.62], [-1.42, 2.04, 17.13], [-2.83, 0.42, 18.46], [-2.83, 4.51, 18.97], [-1.42, 1.57, 18.97], [-2.83, 2.73, 19.49], [-1.42, 1.12, 20.85], [-1.4, 5.21, 21.35], [-2.8, 2.31, 21.37], [-1.41, 3.44, 21.87], [-2.88, 1.9, 23.26], [-2.89, 0.05, 23.46], [-1.41, 3.11, 23.97], [-2.88, 4.22, 24.13], [-12.76, 2.82, 6.7], [-12.75, 1.03, 7.18], [-0.0, 3.79, 7.26], [-12.76, 5.09, 7.61], [-0.0, 3.54, 9.09], [-14.17, 1.75, 9.56], [-12.76, 4.71, 9.54], [-0.0, 5.85, 10.04], [-12.75, 4.25, 11.39], [-12.75, 2.47, 11.9], [0.0, 5.41, 11.9], [-12.75, 0.68, 12.42], [-14.17, 4.94, 13.74], [0.0, 3.15, 14.26], [-12.75, 0.21, 14.26], [0.0, 1.36, 14.78], [-12.75, 5.62, 16.1], [-12.75, 3.83, 16.62], [-14.17, 0.89, 16.62], [-12.75, 2.04, 17.13], [0.0, 0.42, 18.46], [0.0, 4.51, 18.97], [-12.75, 1.57, 18.97], [-0.0, 2.73, 19.5], [-12.77, 1.13, 20.84], [-12.76, 5.23, 21.3], [-0.03, 2.29, 21.38], [-12.74, 3.44, 21.79], [-14.14, 1.89, 23.31], [-14.11, 0.08, 23.71], [-12.76, 3.18, 23.61], [-14.11, 4.2, 24.21], [-5.71, 3.86, 45.14], [-4.73, 5.69, 45.08], [-6.29, 0.82, 44.09], [-8.81, 0.89, 43.95], [-10.7, 4.8, 43.81], [-3.67, 4.94, 43.38], [-5.68, 2.75, 43.33], [-8.1, 2.74, 43.18], [-9.81, 3.82, 42.17], [-8.62, 5.79, 42.11], [-5.03, 1.3, 41.16], [-6.13, 5.31, 41.08], [-4.49, 4.3, 40.01], [-9.07, 1.2, 39.98], [-7.17, 3.36, 39.85], [-7.08, 0.28, 39.36], [-5.18, 2.43, 39.23], [-9.76, 5.22, 39.19], [-8.09, 4.21, 38.11], [-9.21, 2.3, 38.01], [-5.67, 3.77, 37.21], [-4.55, 5.68, 37.11], [-6.22, 0.81, 36.02], [-8.72, 0.96, 35.99], [-10.63, 4.69, 35.86], [-3.63, 4.83, 35.38], [-5.52, 2.67, 35.25], [-8.03, 2.83, 35.21], [-9.7, 3.84, 34.12], [-8.59, 5.75, 34.03], [-5.05, 1.35, 33.23], [-6.16, 5.31, 33.13], [-4.49, 4.3, 32.04], [-9.07, 1.2, 32.01], [-7.17, 3.36, 31.88], [-7.08, 0.28, 31.39], [-5.17, 2.42, 31.28], [-9.76, 5.22, 31.25], [-8.12, 4.23, 30.18], [-9.29, 2.38, 30.12], [-5.58, 3.74, 29.15], [-4.42, 5.67, 29.13], [-6.09, 0.87, 28.12], [-8.6, 0.98, 28.09], [-10.67, 4.69, 28.15], [-3.55, 4.72, 27.44], [-5.42, 2.72, 27.33], [-7.9, 2.9, 27.37], [-9.55, 3.93, 26.41], [-8.74, -0.01, 26.21], [-12.79, 0.91, 45.14], [-11.81, 2.75, 45.08], [-13.38, 3.76, 44.09], [-1.72, 3.83, 43.95], [-3.62, 1.86, 43.81], [-10.75, 2.0, 43.38], [-12.77, 5.69, 43.33], [-1.02, 5.68, 43.18], [-2.72, 0.88, 42.17], [-1.53, 2.85, 42.11], [-12.12, 4.24, 41.16], [-13.22, 2.37, 41.08], [-11.58, 1.36, 40.01], [-1.98, 4.14, 39.98], [-0.09, 0.42, 39.85], [0.0, 3.22, 39.36], [-12.27, 5.37, 39.23], [-2.68, 2.28, 39.19], [-1.0, 1.27, 38.11], [-2.13, 5.24, 38.01], [-12.75, 0.83, 37.21], [-11.63, 2.74, 37.11], [-13.31, 3.75, 36.02], [-1.64, 3.9, 35.99], [-3.54, 1.75, 35.86], [-10.71, 1.89, 35.38], [-12.61, 5.61, 35.25], [-0.95, 5.77, 35.21], [-2.62, 0.9, 34.12], [-1.5, 2.81, 34.03], [-12.13, 4.29, 33.23], [-13.25, 2.37, 33.13], [-11.58, 1.36, 32.04], [-1.98, 4.14, 32.01], [-0.09, 0.42, 31.88], [0.0, 3.22, 31.39], [-12.28, 5.37, 31.29], [-2.69, 2.24, 31.29], [-1.06, 1.23, 30.14], [-2.03, 5.15, 30.01], [-12.88, 0.8, 29.14], [-11.65, 2.77, 29.18], [-13.25, 3.79, 27.95], [-1.42, 3.7, 27.7], [-3.44, 1.66, 27.93], [-10.67, 1.79, 27.61], [-12.5, 5.71, 27.31], [-0.92, 5.67, 27.04], [-2.64, 0.65, 26.18], [-1.51, 2.56, 25.77]], "largest_force_eV_per_A": 0.065}, "notes_on_the_results": {"warnings": ["The comparison with measurements had no search of the whole zone, and took every spin–orbit shift from r²SCAN, so it doesn't test how the edges of Bi₂O₃ are found here."]}, "run_times": ["structure search with the learned potential PET-MAD and D3 (260 atoms): 585 s on 16 vCPUs (AMD EPYC).", "r²SCAN+rVV10 potentials and edges of a bulk crystal in our DFT code, 2 runs (4 to 20 atoms): 5 to 8 s each on 16 vCPUs (AMD EPYC).", "HSE06 band edges of a bulk crystal in our DFT code (4 atoms): 6 s on 16 vCPUs (AMD EPYC).", "HSE06 band edges of a bulk crystal in our DFT code (20 atoms): 19 s on 60 vCPUs (Intel Xeon).", "r²SCAN+rVV10 relaxation of a slab in our DFT code, 3 runs (100 to 260 atoms): 102 to 1,433 s each on 16 vCPUs (AMD EPYC).", "r²SCAN+rVV10 single point of a slab in our DFT code, 3 runs (100 to 260 atoms): 87 to 569 s each on 16 vCPUs (AMD EPYC, Intel Xeon).", "HSE06 band edges of CuAlO₂, at listed points and over the zone, in our DFT code (4 atoms): 10 s on 16 vCPUs (Intel Xeon).", "HSE06 band edges of Bi₂O₃, at listed points and over the zone, in our DFT code (20 atoms): 18 s on 16 vCPUs (AMD EPYC).", "HSE06 band edges of Bi₂O₃ over the zone, without and with spin–orbit coupling, each started from r²SCAN, in our DFT code (20 atoms): 169 s on 16 vCPUs (Intel Xeon)."]}